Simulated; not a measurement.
{"formula": "GaSb3(PO4)6", "space_group": "R3", "property": "lattice thermal conductivity", "of": {"temperature_K": 300}, "method": {"name": "the phonons' Boltzmann equation with three-phonon, four-phonon and isotope scattering, and wave-like tunnelling between branches, on forces from r²SCAN", "program": "The DFT code, phono3py 4.13 and FourPhonon 1.3, with our own scripts for the force constants", "known_error": "In our test of r²SCAN near 300 K on 44 crystals that are bonded in three dimensions, it lay typically 13% above single crystals' measured values and 50% above polycrystals', and one in ten was off by a factor of 2."}, "notes": ["The crystal is taken as perfectly ordered, and any mixing of its elements on one kind of site, as in a solid solution, would usually lower the conductivity, and greatly if their masses differ widely.", "The conductivity is a mean over directions, for the perfect lattice as it is at 0 K, whether or not that survives to this temperature.", "The force constants were fitted to the forces in 92 randomly displaced supercells, with Born charges found by perturbation theory with r²SCAN.", "The strongest bonds set the cubic forces' share, which says little of a loosely held atom.", "The carriers' medians are weighted by the heat that each mode carries, and that of the free path needn't be the product of the other two. These medians follow whichever modes still carry the heat, so more scattering can raise them.", "Branches are counted from the lowest at each wavevector.", "The phonons' mesh has 225 wavevectors, and a listed mode's share of the heat is that of all its equivalent wavevectors together. The modes nearest Γ also stand for the longer waves that the mesh misses, so their shares, and those of the lowest frequencies, depend on the mesh. The four-phonon rates are sampled at random, so the lifetime and share of a mode that is scattered mostly that way can be far off.", "Tunnelling between branches is in the conductivity, and is left out of the shares of the heat and of the medians.", "An element's sites are numbered in the order in which the structure lists them.", "Wavevectors q are in the reciprocal axes of the conventional cell.", "The values leave out spin–orbit coupling.", "The remaining notes are on the crystal's structure and ground state.", "The gap in r²SCAN is typically 20 to 30% too narrow, by our tests."], "values": {"conductivity_W_per_m_K": 2.2, "conductivity_by_axis_W_per_m_K": {"a": 2.3, "b": 2.3, "c": 2.0}, "isotopically_pure_conductivity_W_per_m_K": 2.2, "conductivity_in_100_nm_grains_W_per_m_K": 1.8, "conductivity_by_axis_within_one_100_nm_grain_W_per_m_K": {"a": 1.8, "b": 1.8, "c": 1.7}, "frequency_below_which_heat_is_carried_in_100_nm_grains_cm-1": {"50%": 62, "90%": 210}, "percent_of_heat_by_the_lowest_three_branches_in_100_nm_grains": 59, "lattice_thermal_diffusivity_mm2_per_s": 1.1, "isochoric_heat_capacity_MJ_per_m3_K": 2.04, "heat_carriers": {"median_free_path_nm": 25, "median_speed_km_per_s": 3.3, "median_lifetime_ps": 6.8, "percent_of_heat_capacity_that_carries_half_the_heat": 0.4}, "frequency_below_which_heat_is_carried_cm-1": {"50%": 54, "90%": 180}, "percent_of_heat_by_frequency_cm-1": {"0 to 50": 43, "50 to 100": 32, "100 to 150": 12, "150 to 200": 6, "200 to 250": 3, "250 to 300": 2, "over 300": 3}, "percent_of_heat_by_branch": {"1": 20, "2": 28, "3": 21, "4": 3, "5": 2, "6": 2, "7 to 102": 24}, "modes_that_carry_the_most_heat": [{"branch": 2, "at": "q = (1/5, 0, 0)", "equivalent_wavevectors": 6, "frequency_cm-1": 37, "speed_km_per_s": 3.9, "lifetime_ps": 24, "percent_of_heat": 11.5}, {"branch": 3, "at": "q = (1/5, 0, 0)", "equivalent_wavevectors": 6, "frequency_cm-1": 54, "speed_km_per_s": 5.5, "lifetime_ps": 11, "percent_of_heat": 10.3}, {"branch": 2, "at": "q = (0, 1/5, 1/3)", "equivalent_wavevectors": 6, "frequency_cm-1": 38, "speed_km_per_s": 3.3, "lifetime_ps": 18, "percent_of_heat": 5.0}, {"branch": 2, "at": "q = (1/5, 0, 1/3)", "equivalent_wavevectors": 6, "frequency_cm-1": 43, "speed_km_per_s": 3.9, "lifetime_ps": 12, "percent_of_heat": 4.5}, {"branch": 3, "at": "q = (0, 0, 1/3)", "equivalent_wavevectors": 2, "frequency_cm-1": 27, "speed_km_per_s": 5.2, "lifetime_ps": 32, "percent_of_heat": 4.3}, {"branch": 1, "at": "q = (0, 1/5, 1/3)", "equivalent_wavevectors": 6, "frequency_cm-1": 33, "speed_km_per_s": 3.2, "lifetime_ps": 15, "percent_of_heat": 4.0}, {"branch": 1, "at": "q = (1/5, 0, 0)", "equivalent_wavevectors": 6, "frequency_cm-1": 35, "speed_km_per_s": 3.6, "lifetime_ps": 9.0, "percent_of_heat": 3.6}, {"branch": 3, "at": "q = (0, 1/5, 1/3)", "equivalent_wavevectors": 6, "frequency_cm-1": 63, "speed_km_per_s": 4.7, "lifetime_ps": 4.1, "percent_of_heat": 2.3}], "heat_capacity_weighted_anharmonic_linewidth_percent_of_frequency": 2.3, "cubic_forces_at_classical_thermal_displacements_percent_of_harmonic": 13, "four_phonon_percent_of_heat_carrying_phonons_scattering": 28, "tunnelling_percent_of_conductivity": 23}, "structure": {"cell": {"a": 8.265, "c": 22.303}, "sites": [["Ga", "3a", 0, 0, 0.0005], ["Sb", "3a", 0, 0, 0.21], ["Sb", "3a", 0, 0, 0.5082], ["Sb", "3a", 0, 0, 0.7161], ["P", "9b", 0.0043, 0.7096, 0.6086], ["P", "9b", 0.0499, 0.3808, 0.7745], ["O", "9b", 0.007, 0.1975, 0.0504], ["O", "9b", 0.0347, 0.8322, 0.9491], ["O", "9b", 0.0833, 0.8608, 0.5587], ["O", "9b", 0.0885, 0.8651, 0.2596], ["O", "9b", 0.1468, 0.6846, 0.334], ["O", "9b", 0.1658, 0.467, 0.4371], ["O", "9b", 0.1926, 0.4424, 0.8269], ["O", "9b", 0.1952, 0.4452, 0.1244]], "relaxed_in": "r²SCAN", "starting_structure": "a guess, made by putting other elements into another crystal's structure, and relaxing or resizing it with learned potentials"}, "ground_state": {"method": "r²SCAN", "program": "dft", "energy_above_hull_meV_per_atom": 0, "magnetic_order": "none"}, "notes_on_the_results": {"notes": ["The conductivity would be 34% higher without four-phonon scattering, and unchanged in the relaxation-time approximation.", "Our own correction for the longest sound waves, which phono3py's mesh samples poorly, gives 15% of the conductivity.", "The grains' walls are taken to scatter every phonon. The conductivity in grains includes 0.51 W/(m K) of tunnelling, which was calculated again with the walls' scattering added to the modes' widths. The values by axis within one grain include tunnelling.", "Tunnelling isn't calculated again for the mean values without four-phonon scattering and with one isotope of each element, but is held at 0.51 W/(m K).", "By the fitted force constants, the lowest optical mode at Γ is 81 cm⁻¹, with 85% of its kinetic energy on O (19% on O3 and 16% on O7); and the lowest mode of the waves that double the cell, at q = (1/2, 0, 1/2), is 56 cm⁻¹, with 59% of its kinetic energy on O (13% on O5 and 11% on O1), 26% on Sb (12% on Sb2 and 11% on Sb1) and 12% on P. A mode can be low because its atoms are heavy, so these shares needn't show which atom is held most loosely.", "A separate calculation of its harmonic spectrum, by frozen waves, found no imaginary mode at its own wavevectors."]}, "run_times": {"this_property": ["Drawing of randomly displaced supercells: 4 s on 4 vCPUs (AMD EPYC).", "r²SCAN single point, 96 runs: from 5 s (102 atoms, 2 k-points) to 1.7 min (170 atoms, 6 k-points) on 16 vCPUs, summing to 41 min.", "r²SCAN DFPT permittivity and Born charges with their ground state (34 atoms, 25 k-points, further k-points of its own for the field's response): 36 s on 16 vCPUs (Intel Xeon).", "phono3py and FourPhonon, phonon Boltzmann transport with three-phonon scattering and randomly sampled four-phonon processes, after a fit of force constants to given forces (34 atoms, 225 three-phonon q-points): 17 min on 16 vCPUs (AMD EPYC).", "Together these used 16 vCPU-hours."]}}